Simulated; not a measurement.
{"material": "Fm-3m HfC(100) on I4/mmm Bi₂O₂Te(103)", "family": "metals on semiconductors and insulators", "design": {"substrate": "Bi2O2Te", "film": "HfC", "fit": 1}, "method": "One abrupt interface between two stoichiometric slabs in vacuum, at 0 K, with the film strained to the substrate. Indices are on the axes of each space group's standard setting. Each crystal was relaxed beforehand in r²SCAN+rVV10 in VASP. The learned potential PET-MAD ranked its faces and endings, and with D3 chose the arrangement, and but for magnetic metals and some other magnets set the film's thinning and inner displacements and each slab's far face, which DFT holds as they are. r²SCAN+rVV10 in our DFT code (PAW, 480 eV, dipole correction) relaxed up to 6 Å on each side of the interface, and the same atoms of each slab alone, for up to three pairs of endings. The values are those of the pair with the highest work of separation less the cost of its two cuts, which is the potential's less what the bare slabs gain in DFT. Band edges are those of the unstrained bulk crystals in HSE06, plus any spin–orbit shift, lined up by the atoms' potentials in each slab's middle, and followed to the interface along any field there. The spin–orbit shifts of Bi₂O₂Te are HSE06's own, on that build. They're how far the whole zone's edges move, against the mean potential, when the coupling is turned on.", "check_against_measurements": {"summary": "The barriers were compared with published measurements on 249 pairs, whatever face was measured and with a pair's two barriers related by its measured gap, and were 0.45 eV off for electrons and 0.53 for holes (root mean square), with the largest misses on wide gaps. Their differences between two substrates under one metal beat predicting none, though for electrons only narrowly without the gaps of over 5 eV, but those between two metals on one substrate didn't: they were 0.44 eV off against 0.38, though 70% of those measured at 0.2 eV or more had the right sign. The works were compared with those of 62 pairs, mostly from liquid drops on ceramics or glass and then raised by 28% (the median by which the solid metals' calculated surface energies exceed their liquids' measured surface tensions), and were 0.76 J/m² too high on average, most of all on nitrides, SiC and diamond, and their differences were worse than predicting none (1.04 against 0.54 J/m²). The dipole is unchecked. Where two metals' barriers were calculated to differ by 0.65 eV or more, the measured difference was typically a third of that, so a ranking of metals is the calculation's, and may not hold in real contacts. The 25 electron barriers that were calculated at 0.6 eV or less, with 1.5 eV or more for holes, were 0.5 eV too low on average. About a fifth of the library was added after this comparison: most of its magnets, ordered alloys and semimetals, every crystal of over 24 atoms, and those with Pr, Nd or a noble gas. Eleven electron barriers with those metals, seven of them Cr's, were then 0.77 eV off, or 0.43 without Cr on BN, which was 2.2 eV too low. Three more were stopped unfinished.", "properties": {"electron barrier": {"bar": "missed, with an error in a change of substrate of 0.63 eV, against a bar of 0.40 and 1.31 for predicting no change", "least_change_taken_as_resolved": "0.65 eV"}, "hole barrier": {"bar": "missed, with an error in a change of substrate of 0.80 eV, against a bar of 0.40 and 1.71 for predicting no change", "least_change_taken_as_resolved": "0.8 eV"}}, "failed": {"a barrier's change between two metals on one substrate": "an error of 0.44 eV, against a bar of 0.40 and 0.38 for predicting no change", "work of separation": "an error in a change of 1.04 J/m², against a bar of 0.45 and 0.54 for predicting no change"}}, "known_limit": "Against measurements of liquid metals on crystals with a gap, this method's works of separation did worse than predicting no change. They are those of ideal, clean faces, and can be many times the measured ones, above all on diamond, SiC and nitrides. Our DFT code often warns that a k-mesh, which is shifted off Γ, lacks the crystal's symmetry. For 107 bulk crystals with that warning, the HSE06 gaps were within 0.1 eV of VASP's. Its effect on the slabs is untested.", "warnings": ["Nothing tests how far the two crystals would react in time, or whether this interface could be grown. Other faces, endings or oxygen contents can give very different values."], "caution": "Some of these results are doubtful; see the notes after them.", "substrate": {"formula": "Bi2O2Te", "space_group": "I4/mmm", "lattice_lengths_A": [3.98, 3.98, 12.696], "face": "(103)", "cells_in_the_ending": 1, "outer_planes_before_relaxing": "O, Bi₂Te at 0.7 Å, O at 1.4 Å, O at 2.9 Å", "on_the_relaxed_bare_face": "each element's outermost atom lies at a depth of 0.0 Å for O, 0.6 Å for Bi and 0.7 Å for Te", "hse06_gap_eV": 0.1, "r2scan_rvv10_gap_without_spin_orbit_coupling_eV": 0.18, "spin_orbit_coupling_included": true, "bare_ionisation_energy_eV": 4.71, "bare_electron_affinity_eV": 4.61}, "film": {"formula": "HfC", "space_group": "Fm-3m", "lattice_lengths_A": [4.632, 4.632, 4.632], "face": "(100)", "cells_in_the_ending": 1, "outer_planes_before_relaxing": "HfC, HfC at 2.3 Å", "on_the_relaxed_bare_face": "each element's outermost atom lies at a depth of 0.0 Å for C and 0.1 Å for Hf", "note": "The lattice lengths are the unstrained crystal's, and the bare levels the strained film's.", "bare_work_function_eV": 4.19}, "fit": "10 cells of HfC(100) on 3 of Bi₂O₂Te(103), with [010] along [3-1-1], in 104.0 Å² and 220 atoms; the film is strained by +1.2% and −4.2% in the plane and +0.7% along its normal", "values": {"electron_barrier_eV": null, "hole_barrier_eV": null, "work_of_separation_J_per_m2": 1.11, "shortest_distance_across_A": 2.15, "interface_dipole_eV": null}, "standard_errors": {"electron_barrier_eV": null, "hole_barrier_eV": null, "interface_dipole_eV": null}, "definitions": {"electron_barrier_eV": "The substrate's conduction edge less the Fermi level.", "hole_barrier_eV": "The Fermi level less the substrate's valence edge.", "work_of_separation_J_per_m2": "The energy to part the interface into two relaxed slabs, with the film still strained.", "shortest_distance_across_A": "The shortest distance between an atom of the substrate and one of the film.", "interface_dipole_eV": "How far joining raises the film's levels against the substrate's, from where a common vacuum level puts them.", "standard_errors": "Rough allowances for tied endings, a field in a slab, charge in r²SCAN's bands or a semimetal's gap on the k-mesh. They aren't statistical, and leave out the method's own error."}, "search": ["the learned potential PET-MAD, with D3's dispersion, relaxed 32 placings, and has a work of separation of 1.24 J/m² for this one", "Bi₂O₂Te ends, before relaxing and in one cell of its face, in O, Bi₂Te at 0.7 Å, O at 1.4 Å, O at 2.9 Å", "HfC ends, before relaxing and in one cell of its face, in HfC, HfC at 2.3 Å"], "other_endings": [], "bonding": "shortest distance across 2.15 Å (Hf–O, the film's atom first); contacts within 1.17 times their covalent radii and 0.7 Å of both atoms' shortest: Hf–O 2.9 per nm² at 2.15 Å, C–Bi 1.0 per nm² at 2.54 Å, Hf–Te 2.9 per nm² at 3.20–3.46 Å, Hf–Bi 3.8 per nm² at 3.41–3.58 Å", "structure": {"cell_A": [[1.99, 8.714, 0.0], [-11.939, 0.0, 0.0], [0.0, 0.0, 46.08]], "symbols": "O Bi Te Bi O O Bi Te Bi O O Bi Te Bi O O Bi Te Bi O O Bi Te Bi O O Bi Te Bi O O Bi Te Bi O O Bi Te Bi O O Bi Te Bi O O Bi Te Bi O O Bi Te Bi O O Bi Te Bi O O Bi Te Bi O O Bi Te Bi O O Bi Te Bi O O Bi Te Bi O O Bi Te Bi O O Bi Te Bi O O Bi Te Bi O O Bi Te Bi O O Bi Te Bi O O Bi Te Bi O O Bi Te Bi O O Bi Te Bi O Hf C Hf C Hf C Hf C Hf C Hf C Hf C Hf C Hf C Hf C Hf C Hf C Hf C Hf C Hf C Hf C Hf C Hf C Hf C Hf C Hf C Hf C Hf C Hf C Hf C Hf C Hf C Hf C Hf C Hf C Hf C Hf C Hf C Hf C Hf C Hf C Hf C Hf C Hf C Hf C Hf C Hf C Hf C Hf C Hf C Hf C Hf C Hf C Hf C Hf C", "substrate_atoms": 120, "positions_from_the_learned_potential_A": [[-5.98, 6.61, 6.51], [-5.98, 4.42, 7.03], [-7.97, 1.73, 7.13], [-7.99, 7.45, 7.28], [-7.97, 5.28, 7.81], [-5.97, 4.04, 9.23], [-5.97, 1.73, 9.67], [-5.96, 7.67, 9.91], [-7.96, 4.84, 10.16], [-7.96, 2.67, 10.67], [-5.97, 1.24, 12.09], [-7.96, 7.7, 12.7], [-5.97, 4.92, 12.82], [-7.96, 2.14, 12.94], [-5.97, 8.59, 13.54], [-7.96, 7.23, 14.99], [-7.96, 4.97, 15.6], [-5.97, 2.19, 15.72], [-5.97, 8.12, 15.83], [-5.97, 5.87, 16.44], [-7.96, 4.5, 17.89], [-7.96, 2.24, 18.5], [-7.96, 8.18, 18.62], [-5.97, 5.4, 18.73], [-5.97, 3.14, 19.34], [-7.96, 1.78, 20.79], [-5.97, 8.23, 21.4], [-7.96, 5.45, 21.52], [-5.97, 2.67, 21.63], [-5.97, 0.41, 22.24], [-5.95, 7.78, 23.69], [-5.96, 5.53, 24.28], [-7.9, 2.75, 24.37], [-7.9, 8.67, 24.53], [-7.96, 6.44, 25.0], [-6.01, 5.08, 26.59], [-5.8, 2.98, 27.12], [-8.13, 0.07, 27.32], [-7.94, 6.18, 27.4], [-8.21, 4.05, 28.11], [-2.0, 6.61, 6.51], [-2.0, 4.42, 7.03], [-3.99, 1.73, 7.13], [-4.01, 7.45, 7.28], [-3.99, 5.28, 7.81], [-1.99, 4.04, 9.23], [-1.99, 1.73, 9.67], [-1.98, 7.67, 9.91], [-3.98, 4.84, 10.16], [-3.98, 2.67, 10.67], [-1.99, 1.24, 12.09], [-3.98, 7.7, 12.7], [-1.99, 4.92, 12.82], [-3.98, 2.14, 12.94], [-1.99, 8.59, 13.54], [-3.98, 7.23, 14.99], [-3.98, 4.97, 15.6], [-1.99, 2.19, 15.72], [-1.99, 8.12, 15.83], [-1.99, 5.87, 16.44], [-3.98, 4.5, 17.89], [-3.98, 2.24, 18.5], [-3.98, 8.18, 18.62], [-1.99, 5.4, 18.73], [-1.99, 3.14, 19.34], [-3.98, 1.78, 20.79], [-1.99, 8.23, 21.4], [-3.98, 5.45, 21.52], [-1.99, 2.67, 21.63], [-1.99, 0.41, 22.24], [-2.01, 7.76, 23.66], [-2.0, 5.48, 24.3], [-4.02, 2.73, 24.59], [-3.93, 8.61, 24.52], [-3.96, 6.4, 25.1], [-1.95, 5.0, 26.71], [-1.72, 2.87, 27.62], [-2.09, 8.58, 27.35], [-3.83, 5.98, 27.49], [-3.96, 3.7, 28.06], [-9.96, 6.61, 6.51], [-9.96, 4.42, 7.03], [-0.01, 1.73, 7.13], [-0.03, 7.45, 7.28], [-0.01, 5.28, 7.81], [-9.95, 4.04, 9.23], [-9.95, 1.73, 9.67], [-9.94, 7.67, 9.91], [-0.0, 4.84, 10.16], [0.0, 2.67, 10.67], [-9.95, 1.24, 12.09], [-0.0, 7.7, 12.7], [-9.95, 4.92, 12.82], [0.0, 2.14, 12.94], [-9.95, 8.59, 13.54], [-0.0, 7.23, 14.99], [-0.0, 4.97, 15.6], [-9.95, 2.19, 15.72], [-9.95, 8.12, 15.83], [-9.95, 5.87, 16.44], [0.0, 4.5, 17.89], [-0.0, 2.24, 18.5], [0.0, 8.18, 18.62], [-9.95, 5.4, 18.73], [-9.95, 3.14, 19.34], [0.0, 1.78, 20.79], [-9.95, 8.23, 21.4], [-0.0, 5.45, 21.52], [-9.95, 2.67, 21.63], [-9.95, 0.41, 22.24], [-10.0, 7.78, 23.68], [-9.93, 5.56, 24.2], [-0.04, 2.68, 24.48], [0.03, 8.7, 24.51], [-0.06, 6.43, 25.07], [-10.03, 5.13, 26.44], [-9.73, 2.97, 26.94], [1.83, 8.55, 27.34], [0.06, 6.21, 27.31], [0.44, 3.18, 28.15], [-3.83, 3.61, 39.49], [-6.12, 4.05, 39.57], [-6.12, 4.05, 37.21], [-3.83, 3.61, 37.27], [-3.83, 3.61, 34.93], [-6.12, 4.05, 34.93], [-6.13, 4.04, 32.63], [-3.83, 3.62, 32.6], [-3.9, 3.6, 30.19], [-6.12, 4.05, 30.3], [-5.63, 6.23, 39.49], [-7.91, 6.66, 39.57], [-7.91, 6.66, 37.21], [-5.63, 6.23, 37.27], [-5.62, 6.23, 34.93], [-7.91, 6.66, 34.93], [-7.93, 6.65, 32.62], [-5.63, 6.22, 32.59], [-5.63, 6.24, 30.4], [-7.9, 6.65, 30.18], [-2.84, 7.97, 39.49], [-5.13, 8.41, 39.57], [-5.13, 8.41, 37.21], [-2.84, 7.97, 37.27], [-2.84, 7.97, 34.93], [-5.13, 8.41, 34.93], [-5.13, 8.41, 32.64], [-2.83, 7.96, 32.6], [-2.83, 7.99, 30.32], [-5.09, 8.39, 30.36], [-6.62, 1.87, 39.49], [-8.91, 2.31, 39.57], [-8.91, 2.31, 37.21], [-6.62, 1.87, 37.27], [-6.62, 1.87, 34.93], [-8.91, 2.31, 34.93], [-8.93, 2.32, 32.62], [-6.63, 1.87, 32.59], [-6.63, 1.85, 30.39], [-8.94, 2.28, 30.32], [-8.41, 4.48, 39.49], [-10.7, 4.92, 39.57], [-10.7, 4.92, 37.21], [-8.41, 4.48, 37.27], [-8.41, 4.48, 34.93], [-10.7, 4.92, 34.93], [-10.68, 4.91, 32.61], [-8.41, 4.48, 32.6], [-8.4, 4.44, 30.19], [-10.69, 4.97, 30.32], [-10.2, 7.1, 39.49], [-0.55, 7.53, 39.57], [-0.55, 7.53, 37.21], [-10.2, 7.1, 37.27], [-10.2, 7.1, 34.93], [-0.55, 7.53, 34.93], [-0.55, 7.53, 32.64], [-10.19, 7.1, 32.59], [-10.19, 7.12, 30.33], [-0.52, 7.52, 30.31], [-9.41, 0.13, 39.49], [-11.69, 0.56, 39.57], [-11.69, 0.56, 37.21], [-9.41, 0.13, 37.27], [-9.4, 0.13, 34.93], [-11.69, 0.56, 34.93], [-11.67, 0.58, 32.62], [-9.4, 0.12, 32.58], [-9.39, 0.14, 30.29], [-11.68, 0.59, 30.37], [-11.2, 2.74, 39.49], [-1.55, 3.18, 39.57], [-1.54, 3.18, 37.21], [-11.2, 2.74, 37.27], [-11.2, 2.74, 34.93], [-1.55, 3.18, 34.93], [-1.56, 3.17, 32.63], [-11.22, 2.76, 32.6], [-11.19, 2.75, 30.2], [-1.6, 3.17, 30.1], [-1.05, 5.36, 39.49], [-3.34, 5.79, 39.57], [-3.34, 5.79, 37.21], [-1.05, 5.36, 37.27], [-1.05, 5.36, 34.93], [-3.34, 5.79, 34.93], [-3.34, 5.78, 32.62], [-1.06, 5.35, 32.57], [-1.03, 5.38, 30.39], [-3.33, 5.81, 30.22], [-2.04, 1.0, 39.49], [-4.33, 1.43, 39.57], [-4.33, 1.43, 37.21], [-2.04, 1.0, 37.27], [-2.04, 1.0, 34.93], [-4.33, 1.44, 34.93], [-4.33, 1.45, 32.63], [-2.04, 1.01, 32.58], [-2.05, 0.96, 30.37], [-4.35, 1.44, 30.35]], "relaxed_positions_A": [[-5.98, 6.61, 6.51], [-5.98, 4.42, 7.03], [-7.97, 1.73, 7.13], [-7.99, 7.45, 7.28], [-7.97, 5.28, 7.81], [-5.97, 4.04, 9.23], [-5.97, 1.73, 9.67], [-5.96, 7.67, 9.91], [-7.96, 4.84, 10.16], [-7.96, 2.67, 10.67], [-5.97, 1.24, 12.09], [-7.96, 7.7, 12.7], [-5.97, 4.92, 12.82], [-7.96, 2.14, 12.94], [-5.97, 8.59, 13.54], [-7.96, 7.23, 14.99], [-7.96, 4.97, 15.6], [-5.97, 2.19, 15.72], [-5.97, 8.12, 15.83], [-5.97, 5.87, 16.44], [-7.96, 4.5, 17.89], [-7.96, 2.24, 18.5], [-7.96, 8.18, 18.62], [-5.97, 5.4, 18.73], [-5.97, 3.14, 19.34], [-7.96, 1.78, 20.79], [-5.97, 8.23, 21.4], [-7.96, 5.45, 21.52], [-5.97, 2.67, 21.63], [-5.97, 0.41, 22.24], [-5.94, 7.76, 23.67], [-5.95, 5.53, 24.31], [-7.91, 2.74, 24.38], [-7.87, 8.66, 24.56], [-7.96, 6.42, 25.03], [-5.99, 5.07, 26.62], [-5.8, 3.02, 27.2], [-8.02, -0.07, 27.29], [-7.96, 6.21, 27.45], [-8.2, 4.04, 28.16], [-2.0, 6.61, 6.51], [-2.0, 4.42, 7.03], [-3.99, 1.73, 7.13], [-4.01, 7.45, 7.28], [-3.99, 5.28, 7.81], [-1.99, 4.04, 9.23], [-1.99, 1.73, 9.67], [-1.98, 7.67, 9.91], [-3.98, 4.84, 10.16], [-3.98, 2.67, 10.67], [-1.99, 1.24, 12.09], [-3.98, 7.7, 12.7], [-1.99, 4.92, 12.82], [-3.98, 2.14, 12.94], [-1.99, 8.59, 13.54], [-3.98, 7.23, 14.99], [-3.98, 4.97, 15.6], [-1.99, 2.19, 15.72], [-1.99, 8.12, 15.83], [-1.99, 5.87, 16.44], [-3.98, 4.5, 17.89], [-3.98, 2.24, 18.5], [-3.98, 8.18, 18.62], [-1.99, 5.4, 18.73], [-1.99, 3.14, 19.34], [-3.98, 1.78, 20.79], [-1.99, 8.23, 21.4], [-3.98, 5.45, 21.52], [-1.99, 2.67, 21.63], [-1.99, 0.41, 22.24], [-2.01, 7.74, 23.65], [-1.97, 5.51, 24.3], [-4.04, 2.72, 24.63], [-3.92, 8.63, 24.53], [-3.94, 6.39, 25.12], [-1.9, 5.0, 26.76], [-1.73, 2.93, 27.63], [-2.05, 8.56, 27.34], [-3.82, 6.05, 27.5], [-3.94, 3.68, 28.1], [-9.96, 6.61, 6.51], [-9.96, 4.42, 7.03], [-0.01, 1.73, 7.13], [-0.03, 7.45, 7.28], [-0.01, 5.28, 7.81], [-9.95, 4.04, 9.23], [-9.95, 1.73, 9.67], [-9.94, 7.67, 9.91], [-0.0, 4.84, 10.16], [0.0, 2.67, 10.67], [-9.95, 1.24, 12.09], [0.0, 7.7, 12.7], [-9.95, 4.92, 12.82], [0.0, 2.14, 12.94], [-9.95, 8.59, 13.54], [0.0, 7.23, 14.99], [0.0, 4.97, 15.6], [-9.95, 2.19, 15.72], [-9.95, 8.12, 15.83], [-9.95, 5.87, 16.44], [0.0, 4.5, 17.89], [0.0, 2.24, 18.5], [0.0, 8.18, 18.62], [-9.95, 5.4, 18.73], [-9.95, 3.14, 19.34], [0.0, 1.78, 20.79], [-9.95, 8.23, 21.4], [0.0, 5.45, 21.52], [-9.95, 2.67, 21.63], [-9.95, 0.41, 22.24], [-9.99, 7.77, 23.66], [-9.93, 5.55, 24.24], [-0.04, 2.68, 24.47], [0.06, 8.71, 24.52], [-0.04, 6.42, 25.1], [-10.03, 5.08, 26.47], [-9.73, 2.97, 27.03], [1.88, 8.56, 27.25], [0.07, 6.23, 27.35], [0.42, 3.22, 28.18], [-3.87, 3.62, 39.56], [-6.16, 4.06, 39.65], [-6.15, 4.06, 37.29], [-3.87, 3.62, 37.35], [-3.87, 3.62, 35.0], [-6.15, 4.06, 35.0], [-6.16, 4.06, 32.68], [-3.86, 3.63, 32.68], [-3.92, 3.62, 30.26], [-6.14, 4.06, 30.34], [-5.66, 6.24, 39.56], [-7.95, 6.67, 39.65], [-7.94, 6.67, 37.29], [-5.66, 6.24, 37.35], [-5.66, 6.24, 35.0], [-7.95, 6.67, 35.0], [-7.96, 6.67, 32.69], [-5.66, 6.23, 32.64], [-5.66, 6.26, 30.45], [-7.93, 6.66, 30.25], [-2.87, 7.98, 39.56], [-5.16, 8.42, 39.65], [-5.16, 8.42, 37.29], [-2.87, 7.98, 37.35], [-2.87, 7.98, 35.0], [-5.16, 8.42, 35.0], [-5.16, 8.42, 32.71], [-2.86, 7.98, 32.67], [-2.86, 8.01, 30.39], [-5.12, 8.42, 30.42], [-6.65, 1.88, 39.56], [-8.94, 2.32, 39.65], [-8.94, 2.32, 37.29], [-6.65, 1.88, 37.35], [-6.65, 1.88, 35.0], [-8.94, 2.32, 35.0], [-8.96, 2.33, 32.67], [-6.66, 1.89, 32.66], [-6.66, 1.86, 30.45], [-8.97, 2.29, 30.38], [-8.44, 4.5, 39.56], [-10.73, 4.93, 39.65], [-10.73, 4.93, 37.29], [-8.44, 4.5, 37.35], [-8.44, 4.5, 35.0], [-10.73, 4.93, 35.0], [-10.71, 4.92, 32.67], [-8.44, 4.5, 32.67], [-8.44, 4.46, 30.25], [-10.72, 4.97, 30.37], [-10.23, 7.11, 39.56], [-0.58, 7.55, 39.65], [-0.58, 7.55, 37.29], [-10.23, 7.11, 37.35], [-10.23, 7.11, 35.0], [-0.58, 7.55, 35.0], [-0.59, 7.55, 32.71], [-10.22, 7.11, 32.66], [-10.23, 7.13, 30.41], [-0.55, 7.53, 30.37], [-9.44, 0.14, 39.56], [-11.73, 0.57, 39.65], [-11.73, 0.57, 37.29], [-9.44, 0.14, 37.35], [-9.44, 0.14, 35.0], [-11.73, 0.57, 35.0], [-11.71, 0.58, 32.68], [-9.44, 0.13, 32.66], [-9.42, 0.15, 30.38], [-11.7, 0.6, 30.42], [-11.23, 2.75, 39.56], [-1.58, 3.19, 39.65], [-1.58, 3.19, 37.29], [-11.23, 2.75, 37.35], [-11.23, 2.75, 35.0], [-1.58, 3.19, 35.0], [-1.59, 3.19, 32.7], [-11.24, 2.77, 32.67], [-11.24, 2.76, 30.26], [-1.62, 3.18, 30.16], [-1.08, 5.37, 39.56], [-3.37, 5.8, 39.65], [-3.37, 5.8, 37.29], [-1.08, 5.37, 37.35], [-1.08, 5.37, 35.0], [-3.37, 5.8, 35.0], [-3.37, 5.79, 32.69], [-1.09, 5.36, 32.62], [-1.07, 5.39, 30.44], [-3.37, 5.83, 30.27], [-2.08, 1.01, 39.56], [-4.36, 1.45, 39.65], [-4.36, 1.45, 37.29], [-2.08, 1.01, 37.35], [-2.08, 1.01, 35.0], [-4.36, 1.45, 35.0], [-4.36, 1.46, 32.69], [-2.08, 1.02, 32.63], [-2.09, 0.98, 30.44], [-4.39, 1.46, 30.41]], "largest_force_eV_per_A": 0.045}, "notes_on_the_results": {"warnings": ["Spin–orbit coupling may close or invert Bi₂O₂Te's gap, so its edges may be out by a few tenths of an eV.", "The Fermi level has reached r²SCAN's own conduction band, whose carriers hold it back, so the barriers are less sure. The edges are read just behind the relaxed atoms.", "The comparison with measurements had no search of the whole zone, and took every spin–orbit shift from r²SCAN, so it doesn't test how the edges of Bi₂O₂Te are found here."], "why_null": "Values of electron_barrier_eV, hole_barrier_eV and interface_dipole_eV that aren't known to be sound are left out."}, "run_times": ["structure search with the learned potential PET-MAD and D3 (220 atoms): 278 s on 16 vCPUs (Intel Xeon).", "r²SCAN+rVV10 potentials and edges of a bulk crystal in our DFT code (5 atoms): 5 s on 16 vCPUs (Intel Xeon).", "HSE06 band edges of a bulk crystal in our DFT code (5 atoms): 6 s on 16 vCPUs (AMD EPYC).", "r²SCAN+rVV10 relaxation of a slab in our DFT code, 3 runs (100 to 220 atoms): 179 to 2,097 s each on 16 vCPUs (Intel Xeon).", "r²SCAN+rVV10 single point of a slab in our DFT code (220 atoms): 976 s on 60 vCPUs (Intel Xeon).", "r²SCAN+rVV10 single point of a slab in our DFT code, 2 runs (100 to 120 atoms): 261 to 291 s each on 16 vCPUs (Intel Xeon).", "HSE06 band edges of Bi₂O₂Te, at listed points and over the zone, in our DFT code (5 atoms): 12 s on 16 vCPUs (AMD EPYC).", "HSE06 band edges of Bi₂O₂Te over the zone, without and with spin–orbit coupling, each started from r²SCAN, in our DFT code (5 atoms): 234 s on 16 vCPUs (Intel Xeon)."]}